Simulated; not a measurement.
{"series": "Clusters of 2 atoms on Mo(110), with half a layer of O in threefold hollows (2×1)", "what_changes": "the metal", "about": "These values are gathered from the members' own records, and the series may have further members that aren't given here. A pair of members is compared in the methods that have both. The methods disagree on it if two put it in opposite orders, each by more than any stated margin, and it's otherwise too close to tell if one is within that margin. Signs are counted likewise. A percentage is null where the mean size is within the margin. Agreement between methods doesn't show that they're right.", "quantities": [{"quantity": "binding per atom, against lone adatoms, in eV", "methods_and_checks": ["Slab DFT in our DFT code, on the lowest flat and heaped clusters that a search with learned potentials and DFT found. Each semilocal method relaxed those, and any hybrid's or VASP's values are single points. A positive binding is a gain. One that breaks or much stretches a bond of the slab counts as reacted, and is used only where no other was found, or where most clusters react. A cluster is heaped if an atom sits on top of others, or stands over 1.2 Å above one and clearly further from the slab, so an upright one counts. Any other is called flat, and can be tilted, puckered or even three-dimensional. Either may be a saddle. This method missed our own marks against measurements. In r²SCAN+rVV10, dimers' binding on metals had a median error of 47% (0.09 eV; always guessing the measured median gives 34%), too strong in 6 of 14, with the right sign in 10 of 11 changes over 0.1 eV. Lone atoms' binding, nearly all on metals, had a median error of 26% (0.53 eV; always guessing the measured median gives 15%), too strong in 21 of 26, with the right sign in 48 of 62 changes over 0.1 eV. Whether the flat cluster of six is the lower gave the observed wetting in 50 of 59 pairs, and wrongly said 'wets' in 9 and 'does not wet' in 0, while guessing that metals alone are wetted gets 50. No nitride, silica or passivated face was among these. The search can miss a form's lowest cluster, and the slab, its mesh or a sheet's cell can be too small. A search of twice the effort from another seed, on 25 random pairs whose surface mostly stays intact, ended over 0.1 eV lower for 8 of 129 structures and as much higher for 1 (by at most 1.2 eV, or 11% of that one's binding against free atoms). It found 6 forms that the first hadn't, and missed 3. With a denser mesh (and a metal one layer thicker) or a wider sheet, the binding per atom of 12 clusters of four against free atoms moved by at most 0.09 eV (2%). Heaped less flat moved by at most 0.11 eV (10% of its mean size), but for one case whose new search missed the lowest heap, by 2.0 eV."], "members": [{"member": "Ag", "note": "Its own record lists doubts.", "r²SCAN+rVV10": 0.13, "RPBE": 0.09, "PBEsol": 0.14}, {"member": "Al", "note": "The surface reacts, and a lower structure may well have been missed.", "r²SCAN+rVV10": 0.42, "RPBE": 0.56, "PBEsol": 0.49}, {"member": "Au", "r²SCAN+rVV10": 0.1, "RPBE": 0.05, "PBEsol": 0.12}, {"member": "Bi", "r²SCAN+rVV10": -0.03, "RPBE": -0.02, "PBEsol": -0.02}, {"member": "Co", "note": "The surface reacts, and a lower structure may well have been missed.", "r²SCAN+rVV10": 0.21, "RPBE": 0.11}, {"member": "Cu", "note": "A reacted structure lies 0.3 eV lower in r²SCAN+rVV10. Its own record lists doubts.", "r²SCAN+rVV10": 0.2, "RPBE": 0.15, "PBEsol": 0.2}, {"member": "Fe", "note": "The surface reacts, and a lower structure may well have been missed.", "r²SCAN+rVV10": 0.32, "RPBE": 0.41}, {"member": "In", "r²SCAN+rVV10": 0.09, "RPBE": 0.02, "PBEsol": 0.09}, {"member": "Ir", "note": "The surface reacts, and a lower structure may well have been missed.", "r²SCAN+rVV10": 0.2, "RPBE": 0.11, "PBEsol": 0.22}, {"member": "Mg", "note": "The surface reacts, and a lower structure may well have been missed.", "r²SCAN+rVV10": 0.09, "RPBE": 0.16, "PBEsol": 0.11}, {"member": "Mn", "note": "In RPBE its lone adatom is another, from a wider search. The surface reacts, and a lower structure may well have been missed.", "r²SCAN+rVV10": 0.25, "RPBE": 0.22, "PBEsol": 0.32}, {"member": "Mo", "note": "The surface reacts, and a lower structure may well have been missed.", "r²SCAN+rVV10": 1.02, "RPBE": 1.01, "PBEsol": 1.01}, {"member": "Nb", "note": "In RPBE its lone adatom is another, from a wider search. The surface reacts, and a lower structure may well have been missed.", "r²SCAN+rVV10": 0.91, "RPBE": 0.87, "PBEsol": 1.01}, {"member": "Ni", "note": "The surface reacts, and a lower structure may well have been missed.", "r²SCAN+rVV10": 0.16, "RPBE": 0.12}, {"member": "Pd", "note": "The surface reacts, and a lower structure may well have been missed.", "r²SCAN+rVV10": 0.21, "RPBE": 0.22, "PBEsol": 0.24}, {"member": "Pt", "note": "The surface reacts, and a lower structure may well have been missed.", "r²SCAN+rVV10": 0.18, "RPBE": 0.09, "PBEsol": 0.18}, {"member": "Re", "note": "In RPBE its lone adatom is another, from a wider search. The surface reacts, and a lower structure may well have been missed.", "r²SCAN+rVV10": 0.61, "RPBE": 0.61, "PBEsol": 0.59}, {"member": "Rh", "note": "In RPBE a structure is from another search. The surface reacts, and a lower structure may well have been missed.", "r²SCAN+rVV10": -0.02, "RPBE": 0.12, "PBEsol": 0.01}, {"member": "Ru", "note": "In RPBE its lone adatom is another, from a wider search. The surface reacts, and a lower structure may well have been missed.", "r²SCAN+rVV10": 0.25, "RPBE": 0.05, "PBEsol": 0.22}, {"member": "Sb", "note": "The surface reacts, and a lower structure may well have been missed.", "r²SCAN+rVV10": 0.28, "RPBE": 0.29, "PBEsol": 0.29}, {"member": "Sn", "note": "Its own record lists doubts.", "r²SCAN+rVV10": 0.0, "RPBE": -0.01, "PBEsol": 0.02}, {"member": "Ta", "note": "In RPBE its lone adatom is another, from a wider search. The surface reacts, and a lower structure may well have been missed.", "r²SCAN+rVV10": 1.08, "RPBE": 0.81, "PBEsol": 1.0}, {"member": "Ti", "note": "The surface reacts, and a lower structure may well have been missed.", "r²SCAN+rVV10": 0.73, "RPBE": 0.82, "PBEsol": 0.68}, {"member": "W", "note": "In RPBE its lone adatom is another, from a wider search. The surface reacts, and a lower structure may well have been missed.", "r²SCAN+rVV10": 1.12, "RPBE": 0.9, "PBEsol": 1.11}, {"member": "Zn", "r²SCAN+rVV10": 0.2, "RPBE": 0.11, "PBEsol": 0.18}], "agreement": {"margin": 0.04, "RPBE against r²SCAN+rVV10": {"on_each_member's_sign": {"agree": 21, "disagree": 0, "too_close_to_tell": 4}, "on_each_pair's_order": {"agree": 223, "disagree": 15, "too_close_to_tell": 62}, "mean_difference": -0.0336, "mean_absolute_difference_as_percent_of_the_mean_size": 22.2, "mean_absolute_difference_in_changes_between_members_as_percent_of_their_mean_size": 30.4}, "PBEsol against r²SCAN+rVV10": {"on_each_member's_sign": {"agree": 19, "disagree": 0, "too_close_to_tell": 3}, "on_each_pair's_order": {"agree": 197, "disagree": 0, "too_close_to_tell": 34}, "mean_difference": 0.00864, "mean_absolute_difference_as_percent_of_the_mean_size": 7.8, "mean_absolute_difference_in_changes_between_members_as_percent_of_their_mean_size": 10.9}}}, {"quantity": "energy per atom over the bulk metal, in eV", "methods_and_checks": ["Slab DFT in our DFT code, on the lowest flat and heaped clusters that a search with learned potentials and DFT found. Each semilocal method relaxed those, and any hybrid's or VASP's values are single points. A positive binding is a gain. One that breaks or much stretches a bond of the slab counts as reacted, and is used only where no other was found, or where most clusters react. A cluster is heaped if an atom sits on top of others, or stands over 1.2 Å above one and clearly further from the slab, so an upright one counts. Any other is called flat, and can be tilted, puckered or even three-dimensional. Either may be a saddle. This method missed our own marks against measurements. In r²SCAN+rVV10, dimers' binding on metals had a median error of 47% (0.09 eV; always guessing the measured median gives 34%), too strong in 6 of 14, with the right sign in 10 of 11 changes over 0.1 eV. Lone atoms' binding, nearly all on metals, had a median error of 26% (0.53 eV; always guessing the measured median gives 15%), too strong in 21 of 26, with the right sign in 48 of 62 changes over 0.1 eV. Whether the flat cluster of six is the lower gave the observed wetting in 50 of 59 pairs, and wrongly said 'wets' in 9 and 'does not wet' in 0, while guessing that metals alone are wetted gets 50. No nitride, silica or passivated face was among these. The search can miss a form's lowest cluster, and the slab, its mesh or a sheet's cell can be too small. A search of twice the effort from another seed, on 25 random pairs whose surface mostly stays intact, ended over 0.1 eV lower for 8 of 129 structures and as much higher for 1 (by at most 1.2 eV, or 11% of that one's binding against free atoms). It found 6 forms that the first hadn't, and missed 3. With a denser mesh (and a metal one layer thicker) or a wider sheet, the binding per atom of 12 clusters of four against free atoms moved by at most 0.09 eV (2%). Heaped less flat moved by at most 0.11 eV (10% of its mean size), but for one case whose new search missed the lowest heap, by 2.0 eV."], "members": [{"member": "Ag", "note": "Its own record lists doubts.", "r²SCAN+rVV10": 0.65, "RPBE": 0.43, "PBEsol": 0.61}, {"member": "Al", "note": "The surface reacts, and a lower structure may well have been missed.", "r²SCAN+rVV10": -0.24, "RPBE": -0.18, "PBEsol": -0.16}, {"member": "Au", "r²SCAN+rVV10": 0.39, "RPBE": 0.18, "PBEsol": 0.37}, {"member": "Co", "note": "The surface reacts, and a lower structure may well have been missed.", "r²SCAN+rVV10": 1.28, "RPBE": 1.41}, {"member": "Cu", "note": "A reacted structure lies 0.3 eV lower in r²SCAN+rVV10. Its own record lists doubts.", "r²SCAN+rVV10": 0.93, "RPBE": 0.74, "PBEsol": 0.87}, {"member": "Fe", "note": "The surface reacts, and a lower structure may well have been missed.", "r²SCAN+rVV10": 1.21, "RPBE": 1.08}, {"member": "Ir", "note": "The surface reacts, and a lower structure may well have been missed.", "r²SCAN+rVV10": 1.14, "RPBE": 0.93, "PBEsol": 1.1}, {"member": "Mg", "note": "The surface reacts, and a lower structure may well have been missed.", "r²SCAN+rVV10": -0.48, "RPBE": -0.23, "PBEsol": -0.35}, {"member": "Mo", "note": "The surface reacts, and a lower structure may well have been missed.", "r²SCAN+rVV10": 1.17, "RPBE": 0.91, "PBEsol": 1.15}, {"member": "Nb", "note": "In RPBE its lone adatom is another, from a wider search. The surface reacts, and a lower structure may well have been missed.", "r²SCAN+rVV10": 0.13, "RPBE": 0.04, "PBEsol": 0.22}, {"member": "Ni", "note": "The surface reacts, and a lower structure may well have been missed.", "r²SCAN+rVV10": 1.07, "RPBE": 0.86}, {"member": "Pd", "note": "The surface reacts, and a lower structure may well have been missed.", "r²SCAN+rVV10": 0.28, "RPBE": 0.08, "PBEsol": 0.26}, {"member": "Pt", "note": "The surface reacts, and a lower structure may well have been missed.", "r²SCAN+rVV10": 0.25, "RPBE": 0.05, "PBEsol": 0.25}, {"member": "Re", "note": "In RPBE its lone adatom is another, from a wider search. The surface reacts, and a lower structure may well have been missed.", "r²SCAN+rVV10": 2.02, "RPBE": 1.68, "PBEsol": 1.99}, {"member": "Rh", "note": "In RPBE a structure is from another search. The surface reacts, and a lower structure may well have been missed.", "r²SCAN+rVV10": 0.81, "RPBE": 0.42, "PBEsol": 0.78}, {"member": "Ru", "note": "In RPBE its lone adatom is another, from a wider search. The surface reacts, and a lower structure may well have been missed.", "r²SCAN+rVV10": 1.35, "RPBE": 1.19, "PBEsol": 1.36}, {"member": "Ta", "note": "In RPBE its lone adatom is another, from a wider search. The surface reacts, and a lower structure may well have been missed.", "r²SCAN+rVV10": 0.17, "RPBE": 0.07, "PBEsol": 0.27}, {"member": "Ti", "note": "The surface reacts, and a lower structure may well have been missed.", "r²SCAN+rVV10": -1.02, "RPBE": -1.11, "PBEsol": -0.89}, {"member": "W", "note": "In RPBE its lone adatom is another, from a wider search. The surface reacts, and a lower structure may well have been missed.", "r²SCAN+rVV10": 1.43, "RPBE": 1.13, "PBEsol": 1.36}, {"member": "Zn", "r²SCAN+rVV10": 0.4, "RPBE": 0.28, "PBEsol": 0.36}], "agreement": {"margin": 0.04, "RPBE against r²SCAN+rVV10": {"on_each_member's_sign": {"agree": 19, "disagree": 0, "too_close_to_tell": 1}, "on_each_pair's_order": {"agree": 177, "disagree": 3, "too_close_to_tell": 10}, "mean_difference": -0.149, "mean_absolute_difference_as_percent_of_the_mean_size": 23.5, "mean_absolute_difference_in_changes_between_members_as_percent_of_their_mean_size": 19.6}, "PBEsol against r²SCAN+rVV10": {"on_each_member's_sign": {"agree": 17, "disagree": 0}, "on_each_pair's_order": {"agree": 127, "disagree": 0, "too_close_to_tell": 9}, "mean_difference": 0.01, "mean_absolute_difference_as_percent_of_the_mean_size": 7.1, "mean_absolute_difference_in_changes_between_members_as_percent_of_their_mean_size": 8.5}}}]}